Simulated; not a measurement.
{"material": "C2/m As₂Te₃(001) on I-42d CuGaS₂(110)", "family": "junctions of semiconductors and insulators", "design": {"substrate": "CuGaS2", "film": "As2Te3", "fit": 1}, "method": "One abrupt interface between two stoichiometric slabs in vacuum, at 0 K, with the film strained to the substrate. Indices are on the axes of each space group's standard setting. Each crystal was relaxed beforehand in r²SCAN+rVV10 in VASP. The learned potential PET-MAD ranked its faces and endings, and with D3 chose the arrangement, and but for magnetic metals and some other magnets set the film's thinning and inner displacements and each slab's far face, which DFT holds as they are. r²SCAN+rVV10 in our DFT code (PAW, 480 eV, dipole correction) relaxed up to 6 Å on each side of the interface, and the same atoms of each slab alone, for up to three pairs of endings. The values are those of the pair with the highest work of separation less the cost of its two cuts, which is the potential's less what the bare slabs gain in DFT. Band edges are those of the unstrained bulk crystals in HSE06, plus any spin–orbit shift from r²SCAN in VASP, lined up by the atoms' potentials in each slab's middle, and followed to the interface along any field there.", "check_against_measurements": {"summary": "The valence offsets were compared with published measurements on 103 pairs, whatever face was measured, and the conduction offsets on 40, many of them derived from measured gaps. They were 0.91 and 0.93 eV off (root mean square). Half of the valence offsets were within 0.38 eV, but 19 missed by over 1 eV, and the worst by 3.9 eV. Sorted afterwards, those with a face that is said to be made neutral by a partly filled plane, or with a warning of a field, did no better than predicting no change, and those with a gap of over 6 eV were about 1.2 eV off. The work and the dipole are unchecked. About a fifth of the library was added after this comparison: most of its magnets, ordered alloys and semimetals, every crystal of over 24 atoms, and those with Pr, Nd or a noble gas.", "properties": {"valence offset": {"bar": "missed, with a mean error in a change of 0.92 eV, against a bar of 0.35 and 1.76 for predicting no change", "least_change_taken_as_resolved": "0.95 eV"}, "conduction offset": {"bar": "missed, with a mean error in a change of 0.70 eV, against a bar of 0.35 and 1.42 for predicting no change", "least_change_taken_as_resolved": "0.95 eV"}}}, "known_limit": "Our DFT code often warns that a k-mesh, which is shifted off Γ, lacks the crystal's symmetry. For 107 bulk crystals with that warning, the HSE06 gaps were within 0.1 eV of VASP's. Its effect on the slabs is untested.", "warnings": ["Spin–orbit coupling may close or invert As₂Te₃'s gap, which these edges don't allow for, so they may be out by a few tenths of an eV.", "Nothing tests how far the two crystals would react in time, or whether this interface could be grown. Other faces, endings or oxygen contents can give very different values."], "caution": "Some of these results are doubtful; see the notes after them.", "substrate": {"formula": "CuGaS2", "space_group": "I-42d", "lattice_lengths_A": [5.306, 5.306, 10.462], "face": "(110)", "cells_in_the_ending": 1, "outer_planes_before_relaxing": "CuGaS₂, CuGaS₂ at 1.9 Å", "on_the_relaxed_bare_face": "each element's outermost atom lies at a depth of 0.0 Å for S, 0.8 Å for Cu and 0.8 Å for Ga", "hse06_gap_eV": 2.18, "r2scan_rvv10_gap_without_spin_orbit_coupling_eV": 1.28, "spin_orbit_coupling_included": true, "bare_ionisation_energy_eV": 6.03, "bare_electron_affinity_eV": 3.84}, "film": {"formula": "As2Te3", "space_group": "C2/m", "lattice_lengths_A": [14.653, 4.022, 10.022], "face": "(001)", "cells_in_the_ending": 1, "outer_planes_before_relaxing": "As, Te at 1.0 Å, Te at 1.5 Å, As at 3.0 Å", "on_the_relaxed_bare_face": "each element's outermost atom lies at a depth of 0.0 Å for As and 0.8 Å for Te", "note": "The lattice lengths are the unstrained crystal's, and the bare levels the strained film's.", "hse06_gap_eV": 0.67, "r2scan_rvv10_gap_without_spin_orbit_coupling_eV": 0.57, "spin_orbit_coupling_included": true, "bare_ionisation_energy_eV": 4.9, "bare_electron_affinity_eV": 4.23}, "fit": "4 cells of As₂Te₃(001) on 3 of CuGaS₂(110), with [110] along [1-10], in 117.7 Å² and 264 atoms; the film is strained by +1.9% and −1.9% in the plane and +0.1% along its normal", "values": {"valence_offset_eV": 0.56, "conduction_offset_eV": -0.96, "work_of_separation_J_per_m2": 0.26, "shortest_distance_across_A": 2.44, "interface_dipole_eV": -0.57, "alignment": "straddling (type I), with the lower conduction edge in As₂Te₃ and the higher valence edge in As₂Te₃"}, "standard_errors": {}, "definitions": {"valence_offset_eV": "The film's valence edge less the substrate's.", "conduction_offset_eV": "The film's conduction edge less the substrate's.", "work_of_separation_J_per_m2": "The energy to part the interface into two relaxed slabs, with the film still strained.", "shortest_distance_across_A": "The shortest distance between an atom of the substrate and one of the film.", "interface_dipole_eV": "How far joining raises the film's levels against the substrate's, from where a common vacuum level puts them."}, "search": ["the learned potential PET-MAD, with D3's dispersion, relaxed 32 placings, and has a work of separation of 0.38 J/m² for this one", "CuGaS₂ ends, before relaxing and in one cell of its face, in CuGaS₂, CuGaS₂ at 1.9 Å", "As₂Te₃ ends, before relaxing and in one cell of its face, in As, Te at 1.0 Å, Te at 1.5 Å, As at 3.0 Å"], "other_endings": [], "bonding": "shortest distance across 2.44 Å (As–S, the film's atom first); contacts within 1.17 times their covalent radii and 0.7 Å of both atoms' shortest: As–S 0.8 per nm² at 2.44 Å, As–Cu 0.8 per nm² at 2.46 Å, As–Ga 1.7 per nm² at 2.51–2.80 Å, Te–Ga 0.8 per nm² at 2.72 Å", "structure": {"cell_A": [[4.373, 6.097, 0.0], [-14.939, 6.097, 0.0], [0.0, 0.0, 64.8]], "symbols": "S Cu Ga S S Cu Ga S S Cu Ga S S Cu Ga S S Cu Ga S S Cu Ga S S Cu Ga S S Cu Ga S S Cu Ga S S Cu Ga S S Cu Ga S S Cu Ga S S Cu Ga S S Cu Ga S S Cu Ga S S Cu Ga S S Cu Ga S S Cu Ga S S Cu Ga S S Cu Ga S S Cu Ga S S Cu Ga S S Cu Ga S S Cu Ga S S Cu Ga S S Cu Ga S S Cu Ga S S Cu Ga S S Cu Ga S S Cu Ga S S Cu Ga S S Cu Ga S S Cu Ga S S Cu Ga S S Cu Ga S S Cu Ga S As Te Te As Te Te As Te Te As As Te Te As Te Te As Te Te As As Te Te As Te Te As Te Te As As Te Te As Te Te As Te Te As As Te Te As Te Te As Te Te As As Te Te As Te Te As Te Te As As Te Te As Te Te As Te Te As As Te Te As Te Te As Te Te As As Te Te As Te Te As Te Te As As Te Te As Te Te As Te Te As As Te Te As Te Te As Te Te As As Te Te As Te Te As Te Te As", "substrate_atoms": 144, "positions_from_the_learned_potential_A": [[-9.55, 11.5, 6.89], [-9.87, 9.33, 7.42], [-5.57, 6.47, 7.41], [-5.25, 8.43, 6.57], [-8.41, 8.38, 8.8], [-6.15, 8.97, 8.59], [-2.13, 6.09, 8.77], [-10.68, 5.25, 8.77], [-5.24, 8.38, 10.64], [-5.29, 6.09, 10.63], [-9.52, 9.16, 10.65], [-9.52, 11.44, 10.65], [-10.66, 5.34, 12.52], [-8.5, 6.1, 12.52], [-6.32, 9.15, 12.52], [-8.47, 8.38, 12.52], [-9.5, 11.43, 14.4], [-9.53, 9.15, 14.4], [-5.28, 6.1, 14.4], [-5.25, 8.39, 14.4], [-8.47, 8.39, 16.27], [-6.32, 9.15, 16.27], [-8.5, 6.1, 16.27], [-10.66, 5.33, 16.28], [-5.25, 8.38, 18.15], [-5.28, 6.1, 18.15], [-9.53, 9.15, 18.15], [-9.5, 11.43, 18.15], [-10.66, 5.34, 20.02], [-8.5, 6.1, 20.03], [-6.32, 9.15, 20.03], [-8.47, 8.38, 20.03], [-9.5, 11.43, 21.9], [-3.1, 9.15, 21.9], [-5.28, 6.1, 21.9], [-5.25, 8.39, 21.9], [-8.51, 8.38, 23.79], [-6.36, 9.16, 23.74], [-8.49, 6.09, 23.78], [-10.66, 5.34, 23.77], [-5.2, 8.36, 25.51], [-5.16, 6.08, 25.58], [-3.03, 9.1, 25.68], [-9.52, 11.4, 25.67], [-10.69, 5.02, 27.41], [-8.81, 6.1, 27.05], [-6.25, 8.83, 27.5], [-8.49, 8.24, 27.56], [-1.05, 5.41, 6.89], [-1.37, 3.24, 7.42], [-12.01, 6.47, 7.41], [-11.69, 8.43, 6.57], [0.09, 2.28, 8.8], [-12.59, 8.97, 8.59], [-8.56, 6.09, 8.77], [2.2, 5.25, 8.77], [-11.68, 8.38, 10.64], [-11.73, 6.09, 10.63], [-1.01, 3.06, 10.65], [-1.02, 5.35, 10.65], [2.22, 5.34, 12.52], [0.0, 0.0, 12.52], [2.19, 3.05, 12.52], [0.03, 2.29, 12.52], [-1.0, 5.33, 14.4], [-1.03, 3.05, 14.4], [-11.72, 6.1, 14.4], [-11.69, 8.39, 14.4], [0.03, 2.29, 16.27], [2.19, 3.05, 16.27], [0.0, 0.0, 16.27], [2.22, 5.33, 16.28], [-11.69, 8.38, 18.15], [-11.72, 6.1, 18.15], [-1.03, 3.05, 18.15], [-1.0, 5.34, 18.15], [2.22, 5.34, 20.02], [0.0, 0.0, 20.03], [2.19, 3.05, 20.03], [0.03, 2.29, 20.03], [-1.0, 5.33, 21.9], [-9.53, 9.15, 21.9], [-11.72, 6.1, 21.9], [-11.69, 8.39, 21.9], [0.03, 2.28, 23.76], [-12.73, 9.12, 23.84], [-10.57, 12.18, 23.79], [2.21, 5.33, 23.8], [-11.72, 8.34, 25.76], [-11.73, 6.06, 25.67], [-9.54, 9.09, 25.74], [-0.93, 5.37, 25.6], [2.06, 5.37, 27.77], [3.96, 6.22, 27.09], [1.91, 3.23, 27.37], [-0.16, 2.33, 27.45], [-7.49, 5.41, 6.89], [-7.81, 3.24, 7.42], [0.86, 6.47, 7.41], [-3.19, 2.34, 6.57], [-1.98, 8.38, 8.8], [-4.08, 2.87, 8.59], [4.31, 6.09, 8.77], [-4.24, 5.25, 8.77], [-3.17, 2.29, 10.64], [1.14, 6.09, 10.63], [-7.45, 3.06, 10.65], [-7.46, 5.35, 10.65], [-4.22, 5.34, 12.52], [-2.06, 6.1, 12.52], [-4.25, 3.05, 12.52], [-2.04, 8.38, 12.52], [-7.44, 5.33, 14.4], [-3.1, 9.15, 14.4], [1.15, 6.1, 14.4], [-3.19, 2.29, 14.4], [-2.03, 8.39, 16.27], [-4.25, 3.05, 16.27], [-2.06, 6.1, 16.27], [-4.22, 5.33, 16.28], [-3.19, 2.29, 18.15], [1.15, 6.1, 18.15], [-3.1, 9.15, 18.15], [-7.44, 5.34, 18.15], [-4.22, 5.34, 20.02], [-2.06, 6.1, 20.03], [-4.25, 3.05, 20.03], [-2.04, 8.38, 20.03], [-7.44, 5.33, 21.9], [-1.03, 3.05, 21.9], [1.15, 6.1, 21.9], [-3.19, 2.29, 21.9], [-2.02, 8.38, 23.75], [-4.22, 2.99, 23.83], [-2.05, 6.12, 23.77], [-4.18, 5.28, 23.71], [-3.25, 2.32, 25.77], [1.28, 6.1, 25.77], [-1.13, 3.1, 25.58], [-7.34, 5.3, 25.59], [-4.28, 5.6, 27.57], [-2.17, 6.22, 27.3], [-4.26, 3.37, 27.65], [-1.97, 8.48, 27.59], [-10.3, 5.83, 58.23], [-11.08, 10.47, 57.38], [-12.44, 6.66, 56.8], [-10.35, 8.39, 55.41], [-8.43, 9.99, 54.3], [-12.44, 9.27, 53.67], [-10.49, 10.88, 52.56], [-12.87, 6.46, 51.09], [-9.86, 8.76, 50.63], [-8.01, 10.32, 49.59], [-12.23, 9.41, 48.35], [-10.37, 10.98, 47.32], [-11.73, 7.18, 46.85], [-9.74, 8.87, 45.39], [-7.8, 10.49, 44.29], [-11.79, 9.75, 43.66], [-9.86, 11.38, 42.56], [-12.24, 6.96, 41.09], [-9.23, 9.26, 40.64], [-7.38, 10.83, 39.59], [-11.6, 9.92, 38.35], [-9.74, 11.49, 37.32], [-11.11, 7.69, 36.85], [-9.11, 9.38, 35.39], [-11.46, 4.81, 34.38], [-11.21, 10.35, 33.7], [-13.49, 5.81, 32.6], [-11.4, 7.68, 31.74], [-8.67, 9.86, 30.66], [-11.23, 5.5, 29.69], [-3.29, 8.88, 58.23], [-8.44, 7.42, 57.38], [-5.42, 9.71, 56.8], [-7.71, 5.35, 55.41], [-5.79, 6.95, 54.3], [-9.8, 6.23, 53.67], [-7.85, 7.83, 52.56], [-5.85, 9.51, 51.09], [-7.22, 5.71, 50.63], [-5.37, 7.27, 49.59], [-9.59, 6.37, 48.35], [-7.73, 7.93, 47.32], [-9.09, 4.13, 46.85], [-7.1, 5.82, 45.39], [-5.16, 7.44, 44.29], [-9.15, 6.71, 43.66], [-7.22, 8.33, 42.56], [-5.22, 10.01, 41.09], [-6.59, 6.21, 40.64], [-4.74, 7.78, 39.59], [-8.96, 6.87, 38.35], [-7.1, 8.44, 37.32], [-8.46, 4.64, 36.85], [-6.47, 6.33, 35.39], [-4.51, 7.81, 34.11], [-8.57, 7.15, 33.7], [-6.72, 8.74, 32.43], [-9.14, 4.24, 30.74], [-6.28, 6.58, 30.64], [-4.7, 8.11, 29.28], [-0.65, 5.83, 58.23], [-5.8, 4.37, 57.38], [-2.78, 6.66, 56.8], [-5.07, 2.3, 55.41], [-3.14, 3.9, 54.3], [-7.16, 3.18, 53.67], [-5.21, 4.78, 52.56], [-3.21, 6.46, 51.09], [-4.58, 2.66, 50.63], [-2.72, 4.22, 49.59], [-6.95, 3.32, 48.35], [-5.09, 4.88, 47.32], [-2.08, 7.18, 46.85], [-4.45, 2.77, 45.39], [-2.52, 4.4, 44.29], [-6.51, 3.66, 43.66], [-4.58, 5.28, 42.56], [-2.58, 6.96, 41.09], [-3.95, 3.16, 40.64], [-2.09, 4.73, 39.59], [-6.32, 3.82, 38.35], [-4.46, 5.39, 37.32], [-1.45, 7.69, 36.85], [-3.83, 3.28, 35.39], [-1.97, 4.88, 34.2], [-5.97, 4.08, 33.72], [-4.06, 5.74, 32.42], [-1.82, 7.14, 31.16], [-3.29, 3.3, 30.21], [-1.49, 5.17, 29.49], [1.99, 2.78, 58.23], [-3.16, 1.32, 57.38], [-0.14, 3.61, 56.8], [1.95, 5.35, 55.41], [-0.5, 0.85, 54.3], [-0.14, 6.23, 53.67], [-2.56, 1.73, 52.56], [-0.57, 3.41, 51.09], [2.44, 5.71, 50.63], [-0.08, 1.17, 49.59], [0.07, 6.37, 48.35], [-2.45, 1.84, 47.32], [0.56, 4.13, 46.85], [2.56, 5.82, 45.39], [0.12, 1.35, 44.29], [0.5, 6.71, 43.66], [-1.93, 2.24, 42.56], [0.06, 3.92, 41.09], [3.07, 6.21, 40.64], [0.55, 1.68, 39.59], [0.7, 6.87, 38.35], [-1.82, 2.34, 37.32], [1.19, 4.64, 36.85], [3.19, 6.33, 35.39], [0.7, 1.94, 34.33], [1.15, 7.17, 33.69], [-1.21, 2.68, 32.56], [0.68, 4.54, 31.06], [-0.26, 0.67, 30.55], [-13.22, 8.43, 30.01]], "relaxed_positions_A": [[-9.55, 11.5, 6.89], [-9.87, 9.33, 7.42], [-5.57, 6.47, 7.41], [-5.25, 8.43, 6.57], [-8.41, 8.38, 8.8], [-6.15, 8.97, 8.59], [-2.13, 6.09, 8.77], [-10.68, 5.25, 8.77], [-5.24, 8.38, 10.64], [-5.29, 6.09, 10.63], [-9.52, 9.16, 10.65], [-9.52, 11.44, 10.65], [-10.66, 5.34, 12.52], [-8.5, 6.1, 12.52], [-6.32, 9.15, 12.52], [-8.47, 8.38, 12.52], [-9.5, 11.43, 14.4], [-9.53, 9.15, 14.4], [-5.28, 6.1, 14.4], [-5.25, 8.39, 14.4], [-8.47, 8.39, 16.27], [-6.32, 9.15, 16.27], [-8.5, 6.1, 16.27], [-10.66, 5.33, 16.28], [-5.25, 8.38, 18.15], [-5.28, 6.1, 18.15], [-9.53, 9.15, 18.15], [-9.5, 11.43, 18.15], [-10.66, 5.34, 20.02], [-8.5, 6.1, 20.03], [-6.32, 9.15, 20.03], [-8.47, 8.38, 20.03], [-9.5, 11.43, 21.9], [-3.1, 9.15, 21.9], [-5.28, 6.1, 21.9], [-5.25, 8.39, 21.9], [-8.5, 8.39, 23.79], [-6.35, 9.17, 23.74], [-8.49, 6.1, 23.77], [-10.67, 5.35, 23.8], [-5.2, 8.4, 25.53], [-5.2, 6.12, 25.58], [-3.02, 9.11, 25.68], [-9.51, 11.41, 25.68], [-10.65, 5.1, 27.48], [-8.78, 6.14, 27.08], [-6.22, 8.88, 27.53], [-8.45, 8.28, 27.56], [-1.05, 5.41, 6.89], [-1.37, 3.24, 7.42], [-12.01, 6.47, 7.41], [-11.69, 8.43, 6.57], [0.09, 2.28, 8.8], [-12.59, 8.97, 8.59], [-8.56, 6.09, 8.77], [2.2, 5.25, 8.77], [-11.68, 8.38, 10.64], [-11.73, 6.09, 10.63], [-1.01, 3.06, 10.65], [-1.02, 5.35, 10.65], [2.22, 5.34, 12.52], [0.0, 0.0, 12.52], [2.19, 3.05, 12.52], [0.03, 2.29, 12.52], [-1.0, 5.33, 14.4], [-1.03, 3.05, 14.4], [-11.72, 6.1, 14.4], [-11.69, 8.39, 14.4], [0.03, 2.29, 16.27], [2.19, 3.05, 16.27], [0.0, 0.0, 16.27], [2.22, 5.33, 16.28], [-11.69, 8.38, 18.15], [-11.72, 6.1, 18.15], [-1.03, 3.05, 18.15], [-1.0, 5.34, 18.15], [2.22, 5.34, 20.02], [0.0, 0.0, 20.03], [2.19, 3.05, 20.03], [0.03, 2.29, 20.03], [-1.0, 5.33, 21.9], [-9.53, 9.15, 21.9], [-11.72, 6.1, 21.9], [-11.69, 8.39, 21.9], [0.03, 2.29, 23.76], [-12.74, 9.13, 23.83], [-10.57, 12.19, 23.78], [2.21, 5.34, 23.8], [-11.71, 8.35, 25.76], [-11.72, 6.06, 25.72], [-9.52, 9.1, 25.73], [-0.95, 5.38, 25.6], [2.03, 5.39, 27.77], [3.93, 6.21, 27.08], [1.91, 3.23, 27.37], [-0.16, 2.32, 27.44], [-7.49, 5.41, 6.89], [-7.81, 3.24, 7.42], [0.86, 6.47, 7.41], [-3.19, 2.34, 6.57], [-1.98, 8.38, 8.8], [-4.08, 2.87, 8.59], [4.31, 6.09, 8.77], [-4.24, 5.25, 8.77], [-3.17, 2.29, 10.64], [1.14, 6.09, 10.63], [-7.45, 3.06, 10.65], [-7.46, 5.35, 10.65], [-4.22, 5.34, 12.52], [-2.06, 6.1, 12.52], [-4.25, 3.05, 12.52], [-2.04, 8.38, 12.52], [-7.44, 5.33, 14.4], [-3.1, 9.15, 14.4], [1.15, 6.1, 14.4], [-3.19, 2.29, 14.4], [-2.03, 8.39, 16.27], [-4.25, 3.05, 16.27], [-2.06, 6.1, 16.27], [-4.22, 5.33, 16.28], [-3.19, 2.29, 18.15], [1.15, 6.1, 18.15], [-3.1, 9.15, 18.15], [-7.44, 5.34, 18.15], [-4.22, 5.34, 20.02], [-2.06, 6.1, 20.03], [-4.25, 3.05, 20.03], [-2.04, 8.38, 20.03], [-7.44, 5.33, 21.9], [-1.03, 3.05, 21.9], [1.15, 6.1, 21.9], [-3.19, 2.29, 21.9], [-2.02, 8.4, 23.75], [-4.23, 3.02, 23.81], [-2.05, 6.12, 23.76], [-4.19, 5.31, 23.73], [-3.26, 2.33, 25.76], [1.26, 6.12, 25.76], [-1.14, 3.09, 25.57], [-7.35, 5.32, 25.6], [-4.28, 5.6, 27.55], [-2.15, 6.2, 27.35], [-4.27, 3.36, 27.64], [-1.99, 8.48, 27.59], [-10.33, 5.8, 58.21], [-11.1, 10.44, 57.36], [-12.46, 6.63, 56.78], [-10.37, 8.36, 55.39], [-8.45, 9.96, 54.28], [-12.46, 9.24, 53.65], [-10.51, 10.85, 52.54], [-12.89, 6.43, 51.07], [-9.88, 8.73, 50.61], [-8.03, 10.29, 49.57], [-12.25, 9.39, 48.33], [-10.4, 10.95, 47.3], [-11.76, 7.15, 46.83], [-9.76, 8.84, 45.37], [-7.83, 10.46, 44.27], [-11.82, 9.73, 43.64], [-9.88, 11.35, 42.54], [-12.26, 6.94, 41.07], [-9.25, 9.23, 40.62], [-7.4, 10.8, 39.57], [-11.63, 9.89, 38.33], [-9.77, 11.46, 37.3], [-11.13, 7.66, 36.83], [-9.13, 9.35, 35.37], [-11.49, 4.77, 34.34], [-11.21, 10.32, 33.6], [-13.53, 5.78, 32.56], [-11.37, 7.69, 31.72], [-8.67, 9.84, 30.64], [-11.16, 5.46, 29.84], [-3.31, 8.85, 58.21], [-8.46, 7.39, 57.36], [-5.44, 9.68, 56.78], [-7.73, 5.32, 55.39], [-5.81, 6.92, 54.28], [-9.82, 6.2, 53.65], [-7.87, 7.8, 52.54], [-5.88, 9.48, 51.07], [-7.24, 5.68, 50.61], [-5.39, 7.24, 49.57], [-9.61, 6.34, 48.33], [-7.75, 7.9, 47.3], [-9.12, 4.1, 46.83], [-7.12, 5.79, 45.37], [-5.18, 7.42, 44.27], [-9.18, 6.68, 43.64], [-7.24, 8.3, 42.54], [-5.25, 9.98, 41.07], [-6.61, 6.18, 40.62], [-4.76, 7.75, 39.57], [-8.98, 6.84, 38.33], [-7.12, 8.41, 37.3], [-8.49, 4.61, 36.83], [-6.49, 6.3, 35.37], [-4.53, 7.8, 34.09], [-8.59, 7.12, 33.7], [-6.75, 8.7, 32.44], [-9.07, 4.18, 30.86], [-6.32, 6.55, 30.64], [-4.69, 8.1, 29.34], [-0.67, 5.8, 58.21], [-5.82, 4.34, 57.36], [-2.8, 6.63, 56.78], [-5.09, 2.27, 55.39], [-3.17, 3.87, 54.28], [-7.18, 3.15, 53.65], [-5.23, 4.75, 52.54], [-3.23, 6.43, 51.07], [-4.6, 2.63, 50.61], [-2.75, 4.19, 49.57], [-6.97, 3.29, 48.33], [-5.11, 4.85, 47.3], [-2.1, 7.15, 46.83], [-4.48, 2.74, 45.37], [-2.54, 4.37, 44.27], [-6.53, 3.63, 43.64], [-4.6, 5.26, 42.54], [-2.6, 6.94, 41.07], [-3.97, 3.13, 40.62], [-2.12, 4.7, 39.57], [-6.34, 3.79, 38.33], [-4.48, 5.36, 37.3], [-1.47, 7.66, 36.83], [-3.85, 3.25, 35.37], [-1.98, 4.88, 34.19], [-5.98, 4.06, 33.71], [-4.12, 5.73, 32.41], [-1.88, 7.15, 31.13], [-3.32, 3.28, 30.19], [-1.52, 5.15, 29.49], [1.97, 2.75, 58.21], [-3.18, 1.29, 57.36], [-0.16, 3.58, 56.78], [1.93, 5.32, 55.39], [-0.53, 0.82, 54.28], [-0.16, 6.2, 53.65], [-2.59, 1.7, 52.54], [-0.59, 3.38, 51.07], [2.41, 5.68, 50.61], [-0.11, 1.15, 49.57], [0.04, 6.34, 48.33], [-2.47, 1.81, 47.3], [0.54, 4.1, 46.83], [2.54, 5.79, 45.37], [0.1, 1.32, 44.27], [0.48, 6.68, 43.64], [-1.96, 2.21, 42.54], [0.04, 3.89, 41.07], [3.04, 6.18, 40.62], [0.52, 1.65, 39.57], [0.67, 6.84, 38.33], [-1.84, 2.31, 37.3], [1.17, 4.61, 36.83], [3.17, 6.3, 35.37], [0.7, 1.9, 34.33], [1.15, 7.19, 33.66], [-1.21, 2.69, 32.57], [0.65, 4.57, 31.11], [-0.29, 0.7, 30.56], [-13.27, 8.47, 30.03]], "largest_force_eV_per_A": 0.056}, "notes_on_the_results": {"warnings": ["The joined cell has next to no gap in r²SCAN, so the offsets depend on how the states there are filled."]}, "run_times": ["structure search with the learned potential PET-MAD and D3 (264 atoms): 424 s on 16 vCPUs (Intel Xeon).", "r²SCAN+rVV10 potentials and edges of a bulk crystal in our DFT code, 2 runs (8 to 10 atoms): 6 to 7 s each on 16 vCPUs (AMD EPYC).", "HSE06 band edges of a bulk crystal in our DFT code, 2 runs (8 to 10 atoms): 11 to 19 s each on 16 vCPUs (AMD EPYC).", "r²SCAN+rVV10 relaxation of a slab in our DFT code, 3 runs (120 to 264 atoms): 134 to 1,417 s each on 16 vCPUs (AMD EPYC).", "r²SCAN+rVV10 single point of a slab in our DFT code (264 atoms): 413 s on 60 vCPUs (Intel Xeon).", "r²SCAN+rVV10 single point of a slab in our DFT code, 2 runs (120 to 144 atoms): 211 to 218 s each on 16 vCPUs (AMD EPYC)."]}